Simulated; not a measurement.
{"formula": "Ba3PtAl10O20", "space_group": "C2/m", "property": "infrared spectrum", "method": {"name": "r²SCAN, from the harmonic vibrations at Γ and the Born charges", "program": "dft", "known_error": "In our tests of r²SCAN on 200 measured infrared and Raman lines of 41 crystals, half of the frequencies were within 1.6% and nine in ten within 7%, soft ones worst, but no intensity was compared with a measurement."}, "notes": ["By symmetry, the optical modes are 25Ag + 23Bg, seen in Raman spectra alone; and 23Au + 28Bu, seen in infrared spectra alone.", "Only a few kinds of bond are examined in naming a mode's motion, so it may also stretch others.", "The lines are at their harmonic, transverse frequencies. Stability away from Γ wasn't calculated. Intensities are areas, averaged over directions and for a mole of the formula as it's written. A relative one has the largest as 100, and is null where symmetry forbids the line. Brackets give the direction of the field that is absorbed. Only the main shares of the kinetic energy are given.", "The values leave out spin–orbit coupling.", "The remaining notes are on the crystal's structure and ground state.", "In our tests on compounds of Rh, Ir, Pd, Pt or Au with oxygen or a halogen, the gap in r²SCAN was typically 30 to 50% narrower than HSE06's, which may itself be too wide."], "caution": "Some of these results are doubtful; see the notes after them.", "structure": {"cell": {"a": 15.602, "b": 11.342, "c": 5.053, "beta": 108.05}, "sites": [["Ba", "2a", 0, 0, 0], ["Ba", "4i", 0.2771, 0, 0.2565], ["Pt", "2b", 0, 0.5, 0], ["Al", "4h", 0, 0.3642, 0.5], ["Al", "8j", 0.1358, 0.2862, 0.1639], ["Al", "8j", 0.1471, 0.1399, 0.6602], ["O", "4i", 0.1068, 0, 0.5323], ["O", "4i", 0.4361, 0, 0.5933], ["O", "8j", 0.0702, 0.3741, 0.8804], ["O", "8j", 0.0856, 0.2549, 0.4328], ["O", "8j", 0.1382, 0.1515, 0.9976], ["O", "8j", 0.2385, 0.3562, 0.3082]], "relaxed_in": "r²SCAN", "starting_structure": "a guess, made by putting other elements into another crystal's structure, and relaxing or resizing it with learned potentials"}, "values": {"infrared_active_lines": 51, "strongest_line_cm-1": 642, "its_intensity_km_per_mol": 1803, "total_intensity_km_per_mol": 22615, "highest_polar_longitudinal_frequency_cm-1": 986, "lines": [{"frequency_cm-1": 67, "symmetry": "Au (∥ b)", "relative_intensity": 0, "raman_active": false, "kinetic_energy": "Ba 83%"}, {"frequency_cm-1": 71, "symmetry": "Ag", "relative_intensity": null, "raman_active": true, "kinetic_energy": "Ba 98%"}, {"frequency_cm-1": 78, "symmetry": "Bu (⊥ b)", "relative_intensity": 8, "raman_active": false, "kinetic_energy": "Ba 85%"}, {"frequency_cm-1": 79, "symmetry": "Bg", "relative_intensity": null, "raman_active": true, "kinetic_energy": "Ba 87%"}, {"frequency_cm-1": 81, "symmetry": "Bu (⊥ b)", "relative_intensity": 8, "raman_active": false, "kinetic_energy": "Ba 74%"}, {"frequency_cm-1": 98, "symmetry": "Au (∥ b)", "relative_intensity": 13, "raman_active": false, "kinetic_energy": "Ba 61%, O 18%"}, {"frequency_cm-1": 101, "symmetry": "Bu (⊥ b)", "relative_intensity": 1, "raman_active": false, "kinetic_energy": "Ba 48%, Pt 22%, O 21%"}, {"frequency_cm-1": 120, "symmetry": "Ag", "relative_intensity": null, "raman_active": true, "kinetic_energy": "Ba 92%"}, {"frequency_cm-1": 129, "symmetry": "Bu (⊥ b)", "relative_intensity": 6, "raman_active": false, "kinetic_energy": "O 39%, Ba 26%, Al 18%"}, {"frequency_cm-1": 143, "symmetry": "Au (∥ b)", "relative_intensity": 4, "raman_active": false, "kinetic_energy": "O 53%, Al 17%, Pt 16%"}, {"frequency_cm-1": 146, "symmetry": "Bu (⊥ b)", "relative_intensity": 13, "raman_active": false, "kinetic_energy": "Ba 68%"}, {"frequency_cm-1": 154, "symmetry": "Ag", "relative_intensity": null, "raman_active": true, "kinetic_energy": "O 67%, Al 32%"}, {"frequency_cm-1": 164, "symmetry": "Au (∥ b)", "relative_intensity": 0, "raman_active": false, "kinetic_energy": "O 53%, Al 41%"}, {"frequency_cm-1": 170, "symmetry": "Bu (⊥ b)", "relative_intensity": 6, "raman_active": false, "kinetic_energy": "O 34%, Pt 28%, Al 21%"}, {"frequency_cm-1": 172, "symmetry": "Bg", "relative_intensity": null, "raman_active": true, "kinetic_energy": "O 78%, Al 16%"}, {"frequency_cm-1": 178, "symmetry": "Bg", "relative_intensity": null, "raman_active": true, "kinetic_energy": "O 71%, Al 26%"}, {"frequency_cm-1": 181, "symmetry": "Ag", "relative_intensity": null, "raman_active": true, "kinetic_energy": "O 79%, Al 19%"}, {"frequency_cm-1": 195, "symmetry": "Bg", "relative_intensity": null, "raman_active": true, "kinetic_energy": "O 57%, Al 40%"}, {"frequency_cm-1": 198, "symmetry": "Bu (⊥ b)", "relative_intensity": 0, "raman_active": false, "kinetic_energy": "O 72%"}, {"frequency_cm-1": 202, "symmetry": "Au (∥ b)", "relative_intensity": 3, "raman_active": false, "kinetic_energy": "O 63%, Al 29%"}, {"frequency_cm-1": 209, "symmetry": "Ag", "relative_intensity": null, "raman_active": true, "kinetic_energy": "O 62%, Al 33%"}, {"frequency_cm-1": 216, "symmetry": "Bg", "relative_intensity": null, "raman_active": true, "kinetic_energy": "Al 51%, O 49%"}, {"frequency_cm-1": 228, "symmetry": "Bg", "relative_intensity": null, "raman_active": true, "kinetic_energy": "O 73%, Al 27%"}, {"frequency_cm-1": 238, "symmetry": "Bu (⊥ b)", "relative_intensity": 0, "raman_active": false, "kinetic_energy": "O 85%"}, {"frequency_cm-1": 241, "symmetry": "Ag", "relative_intensity": null, "raman_active": true, "kinetic_energy": "O 73%, Al 27%"}, {"frequency_cm-1": 247, "symmetry": "Au (∥ b)", "relative_intensity": 6, "raman_active": false, "kinetic_energy": "O 46%, Al 31%, Pt 23%"}, {"frequency_cm-1": 267, "symmetry": "Au (∥ b)", "relative_intensity": 0, "raman_active": false, "kinetic_energy": "O 79%, Al 19%"}, {"frequency_cm-1": 273, "symmetry": "Bg", "relative_intensity": null, "raman_active": true, "kinetic_energy": "O 50%, Al 50%"}, {"frequency_cm-1": 274, "symmetry": "Bu (⊥ b)", "relative_intensity": 3, "raman_active": false, "kinetic_energy": "O 71%, Al 23%"}, {"frequency_cm-1": 277, "symmetry": "Ag", "relative_intensity": null, "raman_active": true, "kinetic_energy": "O 58%, Al 40%"}, {"frequency_cm-1": 282, "symmetry": "Bg", "relative_intensity": null, "raman_active": true, "kinetic_energy": "O 54%, Al 46%"}, {"frequency_cm-1": 298, "symmetry": "Bu (⊥ b)", "relative_intensity": 12, "raman_active": false, "kinetic_energy": "O 82%"}, {"frequency_cm-1": 299, "symmetry": "Ag", "relative_intensity": null, "raman_active": true, "kinetic_energy": "O 84%, Al 16%"}, {"frequency_cm-1": 305, "symmetry": "Au (∥ b)", "relative_intensity": 13, "raman_active": false, "kinetic_energy": "O 61%, Al 39%"}, {"frequency_cm-1": 325, "symmetry": "Bu (⊥ b)", "relative_intensity": 8, "raman_active": false, "kinetic_energy": "O 49%, Al 41%"}, {"frequency_cm-1": 331, "symmetry": "Bg", "relative_intensity": null, "raman_active": true, "kinetic_energy": "O 66%, Al 34%"}, {"frequency_cm-1": 336, "symmetry": "Bu (⊥ b)", "relative_intensity": 38, "raman_active": false, "kinetic_energy": "O 75%, Al 23%"}, {"frequency_cm-1": 348, "symmetry": "Au (∥ b)", "relative_intensity": 11, "raman_active": false, "kinetic_energy": "O 63%, Al 36%"}, {"frequency_cm-1": 348, "symmetry": "Ag", "relative_intensity": null, "raman_active": true, "kinetic_energy": "O 60%, Al 40%"}, {"frequency_cm-1": 353, "symmetry": "Bg", "relative_intensity": null, "raman_active": true, "kinetic_energy": "O 60%, Al 40%", "motion": "stretches Al–O"}, {"frequency_cm-1": 355, "symmetry": "Ag", "relative_intensity": null, "raman_active": true, "kinetic_energy": "O 83%, Al 17%"}, {"frequency_cm-1": 359, "symmetry": "Au (∥ b)", "relative_intensity": 8, "raman_active": false, "kinetic_energy": "Al 55%, O 38%"}, {"frequency_cm-1": 362, "symmetry": "Bu (⊥ b)", "relative_intensity": 20, "raman_active": false, "kinetic_energy": "O 77%, Al 22%"}, {"frequency_cm-1": 371, "symmetry": "Bu (⊥ b)", "relative_intensity": 3, "raman_active": false, "kinetic_energy": "O 91%"}, {"frequency_cm-1": 376, "symmetry": "Au (∥ b)", "relative_intensity": 2, "raman_active": false, "kinetic_energy": "O 85%"}, {"frequency_cm-1": 377, "symmetry": "Ag", "relative_intensity": null, "raman_active": true, "kinetic_energy": "O 68%, Al 32%"}, {"frequency_cm-1": 383, "symmetry": "Bu (⊥ b)", "relative_intensity": 44, "raman_active": false, "kinetic_energy": "Al 45%, O 45%"}, {"frequency_cm-1": 394, "symmetry": "Bg", "relative_intensity": null, "raman_active": true, "kinetic_energy": "Al 53%, O 47%"}, {"frequency_cm-1": 403, "symmetry": "Au (∥ b)", "relative_intensity": 0, "raman_active": false, "kinetic_energy": "O 50%, Al 49%"}, {"frequency_cm-1": 405, "symmetry": "Ag", "relative_intensity": null, "raman_active": true, "kinetic_energy": "Al 63%, O 37%"}, {"frequency_cm-1": 420, "symmetry": "Bg", "relative_intensity": null, "raman_active": true, "kinetic_energy": "O 68%, Al 32%"}, {"frequency_cm-1": 431, "symmetry": "Bu (⊥ b)", "relative_intensity": 20, "raman_active": false, "kinetic_energy": "Al 59%, O 40%"}, {"frequency_cm-1": 437, "symmetry": "Ag", "relative_intensity": null, "raman_active": true, "kinetic_energy": "O 70%, Al 29%"}, {"frequency_cm-1": 438, "symmetry": "Bg", "relative_intensity": null, "raman_active": true, "kinetic_energy": "O 72%, Al 27%"}, {"frequency_cm-1": 450, "symmetry": "Bu (⊥ b)", "relative_intensity": 4, "raman_active": false, "kinetic_energy": "Al 59%, O 38%", "motion": "stretches Al–O"}, {"frequency_cm-1": 456, "symmetry": "Au (∥ b)", "relative_intensity": 4, "raman_active": false, "kinetic_energy": "O 71%, Al 29%"}, {"frequency_cm-1": 488, "symmetry": "Ag", "relative_intensity": null, "raman_active": true, "kinetic_energy": "O 70%, Al 30%"}, {"frequency_cm-1": 491, "symmetry": "Au (∥ b)", "relative_intensity": 83, "raman_active": false, "kinetic_energy": "O 63%, Al 37%", "motion": "stretches Al–O"}, {"frequency_cm-1": 506, "symmetry": "Bu (⊥ b)", "relative_intensity": 24, "raman_active": false, "kinetic_energy": "Al 73%, O 26%", "motion": "stretches Al–O"}, {"frequency_cm-1": 518, "symmetry": "Bg", "relative_intensity": null, "raman_active": true, "kinetic_energy": "Al 70%, O 30%", "motion": "stretches Al–O"}, {"frequency_cm-1": 524, "symmetry": "Bg", "relative_intensity": null, "raman_active": true, "kinetic_energy": "Al 52%, O 48%", "motion": "stretches Al–O"}, {"frequency_cm-1": 527, "symmetry": "Ag", "relative_intensity": null, "raman_active": true, "kinetic_energy": "O 75%, Al 25%"}, {"frequency_cm-1": 532, "symmetry": "Bu (⊥ b)", "relative_intensity": 32, "raman_active": false, "kinetic_energy": "O 65%, Al 34%"}, {"frequency_cm-1": 539, "symmetry": "Au (∥ b)", "relative_intensity": 2, "raman_active": false, "kinetic_energy": "Al 67%, O 33%"}, {"frequency_cm-1": 553, "symmetry": "Ag", "relative_intensity": null, "raman_active": true, "kinetic_energy": "O 67%, Al 33%", "motion": "stretches Al–O"}, {"frequency_cm-1": 571, "symmetry": "Bu (⊥ b)", "relative_intensity": 71, "raman_active": false, "kinetic_energy": "Al 52%, O 48%", "motion": "stretches Al–O"}, {"frequency_cm-1": 578, "symmetry": "Au (∥ b)", "relative_intensity": 0, "raman_active": false, "kinetic_energy": "O 68%, Al 30%", "motion": "stretches Al–O"}, {"frequency_cm-1": 593, "symmetry": "Au (∥ b)", "relative_intensity": 75, "raman_active": false, "kinetic_energy": "O 59%, Al 35%"}, {"frequency_cm-1": 595, "symmetry": "Ag", "relative_intensity": null, "raman_active": true, "kinetic_energy": "O 87%"}, {"frequency_cm-1": 600, "symmetry": "Bu (⊥ b)", "relative_intensity": 96, "raman_active": false, "kinetic_energy": "O 74%, Al 16%"}, {"frequency_cm-1": 604, "symmetry": "Bg", "relative_intensity": null, "raman_active": true, "kinetic_energy": "O 86%", "motion": "stretches Al–O"}, {"frequency_cm-1": 629, "symmetry": "Bu (⊥ b)", "relative_intensity": 18, "raman_active": false, "kinetic_energy": "Al 62%, O 37%", "motion": "stretches Al–O"}, {"frequency_cm-1": 631, "symmetry": "Ag", "relative_intensity": null, "raman_active": true, "kinetic_energy": "Al 52%, O 48%", "motion": "stretches Al–O"}, {"frequency_cm-1": 637, "symmetry": "Bg", "relative_intensity": null, "raman_active": true, "kinetic_energy": "Al 68%, O 32%", "motion": "stretches Al–O"}, {"frequency_cm-1": 642, "symmetry": "Bu (⊥ b)", "relative_intensity": 100, "raman_active": false, "kinetic_energy": "O 63%, Al 34%", "motion": "stretches Al–O"}, {"frequency_cm-1": 660, "symmetry": "Bg", "relative_intensity": null, "raman_active": true, "kinetic_energy": "O 58%, Al 42%", "motion": "stretches Al–O"}, {"frequency_cm-1": 664, "symmetry": "Ag", "relative_intensity": null, "raman_active": true, "kinetic_energy": "O 51%, Al 49%", "motion": "stretches Al–O"}, {"frequency_cm-1": 682, "symmetry": "Ag", "relative_intensity": null, "raman_active": true, "kinetic_energy": "O 98%"}, {"frequency_cm-1": 682, "symmetry": "Bu (⊥ b)", "relative_intensity": 41, "raman_active": false, "kinetic_energy": "O 82%"}, {"frequency_cm-1": 693, "symmetry": "Bg", "relative_intensity": null, "raman_active": true, "kinetic_energy": "O 78%, Al 22%", "motion": "stretches Al–O"}, {"frequency_cm-1": 698, "symmetry": "Au (∥ b)", "relative_intensity": 10, "raman_active": false, "kinetic_energy": "O 78%, Al 22%", "motion": "stretches Al–O"}, {"frequency_cm-1": 705, "symmetry": "Au (∥ b)", "relative_intensity": 33, "raman_active": false, "kinetic_energy": "O 71%, Al 27%", "motion": "stretches Al–O"}, {"frequency_cm-1": 711, "symmetry": "Ag", "relative_intensity": null, "raman_active": true, "kinetic_energy": "O 67%, Al 33%", "motion": "stretches Al–O"}, {"frequency_cm-1": 722, "symmetry": "Ag", "relative_intensity": null, "raman_active": true, "kinetic_energy": "O 58%, Al 42%", "motion": "stretches Al–O"}, {"frequency_cm-1": 723, "symmetry": "Bu (⊥ b)", "relative_intensity": 52, "raman_active": false, "kinetic_energy": "O 68%, Al 31%", "motion": "stretches Al–O"}, {"frequency_cm-1": 759, "symmetry": "Au (∥ b)", "relative_intensity": 64, "raman_active": false, "kinetic_energy": "O 81%, Al 18%", "motion": "stretches Al–O"}, {"frequency_cm-1": 767, "symmetry": "Bu (⊥ b)", "relative_intensity": 46, "raman_active": false, "kinetic_energy": "O 80%, Al 20%", "motion": "stretches Al–O"}, {"frequency_cm-1": 768, "symmetry": "Bg", "relative_intensity": null, "raman_active": true, "kinetic_energy": "O 79%, Al 21%", "motion": "stretches Al–O"}, {"frequency_cm-1": 806, "symmetry": "Ag", "relative_intensity": null, "raman_active": true, "kinetic_energy": "O 80%, Al 20%", "motion": "stretches Al–O"}, {"frequency_cm-1": 815, "symmetry": "Bg", "relative_intensity": null, "raman_active": true, "kinetic_energy": "O 81%, Al 19%", "motion": "stretches Al–O"}, {"frequency_cm-1": 823, "symmetry": "Au (∥ b)", "relative_intensity": 79, "raman_active": false, "kinetic_energy": "O 74%, Al 26%", "motion": "stretches Al–O"}, {"frequency_cm-1": 833, "symmetry": "Ag", "relative_intensity": null, "raman_active": true, "kinetic_energy": "O 72%, Al 28%", "motion": "stretches Al–O"}, {"frequency_cm-1": 834, "symmetry": "Au (∥ b)", "relative_intensity": 11, "raman_active": false, "kinetic_energy": "O 79%, Al 21%", "motion": "stretches Al–O"}, {"frequency_cm-1": 846, "symmetry": "Bu (⊥ b)", "relative_intensity": 65, "raman_active": false, "kinetic_energy": "O 75%, Al 25%", "motion": "stretches Al–O"}, {"frequency_cm-1": 851, "symmetry": "Bg", "relative_intensity": null, "raman_active": true, "kinetic_energy": "O 74%, Al 26%", "motion": "stretches Al–O"}, {"frequency_cm-1": 892, "symmetry": "Bg", "relative_intensity": null, "raman_active": true, "kinetic_energy": "O 80%, Al 20%", "motion": "stretches Al–O"}, {"frequency_cm-1": 912, "symmetry": "Ag", "relative_intensity": null, "raman_active": true, "kinetic_energy": "O 79%, Al 21%", "motion": "stretches Al–O"}, {"frequency_cm-1": 936, "symmetry": "Bu (⊥ b)", "relative_intensity": 92, "raman_active": false, "kinetic_energy": "O 78%, Al 22%", "motion": "stretches Al–O"}, {"frequency_cm-1": 939, "symmetry": "Au (∥ b)", "relative_intensity": 1, "raman_active": false, "kinetic_energy": "O 77%, Al 23%", "motion": "stretches Al–O"}]}, "ground_state": {"method": "r²SCAN", "program": "dft", "energy_above_hull_meV_per_atom": 0, "magnetic_order": "none"}, "notes_on_the_results": {"notes": ["The second strongest line, at 600 cm⁻¹, is 96% as strong as the strongest, so a small error could make them change places.", "The Born charges, as means over directions and each element's atoms, are 2.75 for Ba, 2.45 for Pt, 2.71 for Al and −1.89 for O. A line's dipole needn't follow from the mean Born charges, since their principal values run from 1.76 to 3.14 for Pt, from 2.33 to 3.66 for Al and from −2.77 to −1.04 for O."]}, "run_times": {"this_property": ["r²SCAN DFPT Γ-point phonons, permittivity and Born charges with their ground state (34 atoms, 24 k-points, further k-points of its own for the field's response): 2.4 min on 16 vCPUs (Intel Xeon)."]}}